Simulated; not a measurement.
{"series": "Selective deposition: each precursor on a layer of BuSH [butanethiol] on dried amorphous SiO₂, with strained, exposed Si and 1.4 free OH per nm²", "what_changes": "the precursor", "about": "These values are gathered from the members' own records, and the series may have further members that aren't given here. A pair of members is compared in the methods that have both. The methods disagree on it if two put it in opposite orders, each by more than any stated margin, and it's otherwise too close to tell if one is within that margin. Signs are counted likewise. A percentage is null where the mean size is within the margin. Agreement between methods doesn't show that they're right.", "quantities": [{"quantity": "the whole precursor's adsorption energy on the full layer, in eV", "methods_and_checks": ["Plane-wave PAW DFT on slabs in the DFT code. Learned potentials proposed the structures, r²SCAN+rVV10 converged them, and any other method is a single point on those. Energies have no zero-point terms. Each member has the fastest of its searched reactions, by transition-state theory at 250 °C and 10 Pa, so the sort can change along the series. A product can fall back until its by-product leaves, or until a further step uses it up, which is assumed to take a second. An H atom that splits off an arriving molecule on a metal is assumed not to return. The layer is one packing in a small periodic cell, on an ideal slab, and a missing molecule repeats in every cell. A real layer has a range of gaps, and boundaries and dirt, and can spread aside to make room. A co-reactant can also change it, as by hydrolysing a silane's remaining ligands. So these numbers don't say whether a real film grows. No barrier in a layer has been checked against a measurement. Forty cases on layers were searched again, from another seed and with twice the effort. In r²SCAN+rVV10, 76 bound states moved by 0.06 eV on average (5% of the binding), and three were lower by 0.2 to 0.9 eV. 126 reactions' tops moved by 0.15 eV (13% of their mean distance from the gas's level): 12 were lower by 0.2 to 1.3 eV, and 14 higher by 0.2 to 1.0. So the fastest rate at 250 °C moved over a hundredfold on 17 of 75 faces. Both searches share their potentials and their rules for sites, and can miss the same path. These are calculated steps on ideal slabs, and no forecast of whether or where a film grows, even where the methods agree. A rule that we built on such steps called 22 of 50 published cases of selective deposition rightly (44%), where always saying “no selectivity” gets 25."], "members": [{"member": "Hf(NMe₂)₄ [tetrakis(dimethylamido)hafnium]", "rev-vdW-DF2": -1.82, "optB88-vdW": -2.19, "HSE06-D3(BJ)": -2.16, "ωB97M-V": -2.26}, {"member": "HfCl₄ [hafnium tetrachloride]", "r²SCAN+rVV10": -1.05, "rev-vdW-DF2": -0.8, "optB88-vdW": -1.05, "HSE06-D3(BJ)": -1.12, "ωB97M-V": -1.16}, {"member": "MoCl₅ [molybdenum pentachloride]", "r²SCAN+rVV10": -0.95, "rev-vdW-DF2": -0.73, "optB88-vdW": -0.98, "HSE06-D3(BJ)": -1.04}, {"member": "MoO₂Cl₂ [dichlorodioxomolybdenum]", "r²SCAN+rVV10": -0.74, "rev-vdW-DF2": -0.53, "optB88-vdW": -0.74, "HSE06-D3(BJ)": -0.81, "ωB97M-V": -0.74}, {"member": "Ru(EtCp)₂ [bis(ethylcyclopentadienyl)ruthenium]", "r²SCAN+rVV10": -0.98, "rev-vdW-DF2": -0.82, "optB88-vdW": -1.14, "HSE06-D3(BJ)": -0.99, "ωB97M-V": -1.07}]}, {"quantity": "the energy of the fastest reaction's top on the full layer, from the reactants, in eV", "methods_and_checks": ["Plane-wave PAW DFT on slabs in the DFT code. Learned potentials proposed the structures, r²SCAN+rVV10 converged them, and any other method is a single point on those. Energies have no zero-point terms. Each member has the fastest of its searched reactions, by transition-state theory at 250 °C and 10 Pa, so the sort can change along the series. A product can fall back until its by-product leaves, or until a further step uses it up, which is assumed to take a second. An H atom that splits off an arriving molecule on a metal is assumed not to return. The layer is one packing in a small periodic cell, on an ideal slab, and a missing molecule repeats in every cell. A real layer has a range of gaps, and boundaries and dirt, and can spread aside to make room. A co-reactant can also change it, as by hydrolysing a silane's remaining ligands. So these numbers don't say whether a real film grows. No barrier in a layer has been checked against a measurement. Forty cases on layers were searched again, from another seed and with twice the effort. In r²SCAN+rVV10, 76 bound states moved by 0.06 eV on average (5% of the binding), and three were lower by 0.2 to 0.9 eV. 126 reactions' tops moved by 0.15 eV (13% of their mean distance from the gas's level): 12 were lower by 0.2 to 1.3 eV, and 14 higher by 0.2 to 1.0. So the fastest rate at 250 °C moved over a hundredfold on 17 of 75 faces. Both searches share their potentials and their rules for sites, and can miss the same path. These are calculated steps on ideal slabs, and no forecast of whether or where a film grows, even where the methods agree. A rule that we built on such steps called 22 of 50 published cases of selective deposition rightly (44%), where always saying “no selectivity” gets 25."], "members": [{"member": "Hf(NMe₂)₄ [tetrakis(dimethylamido)hafnium]", "note": "O–H* + Hf(NMe₂)₄ → O–Hf(NMe₂)₃* + HNMe₂. Its top is a constrained structure, and no saddle.", "r²SCAN+rVV10": -1.03, "rev-vdW-DF2": -0.87, "optB88-vdW": -1.22, "HSE06-D3(BJ)": -1.05, "ωB97M-V": -1.02}, {"member": "MoCl₅ [molybdenum pentachloride]", "note": "MoCl₅ → MoCl₄* + Cl*.", "r²SCAN+rVV10": 0.0, "rev-vdW-DF2": 0.16, "optB88-vdW": -0.05, "HSE06-D3(BJ)": -0.01}, {"member": "MoO₂Cl₂ [dichlorodioxomolybdenum]", "note": "MoO₂Cl₂ → MoO₂Cl₂*, with new covalent bonds.", "r²SCAN+rVV10": -0.58, "rev-vdW-DF2": -0.41, "optB88-vdW": -0.58, "HSE06-D3(BJ)": -0.61, "ωB97M-V": -0.49}, {"member": "Ru(EtCp)₂ [bis(ethylcyclopentadienyl)ruthenium]", "note": "Ru(EtCp)₂ → RuC₁₄H₁₇* + H*. Its top is a constrained structure, and no saddle.", "r²SCAN+rVV10": 1.07, "rev-vdW-DF2": 1.08, "optB88-vdW": 0.9, "HSE06-D3(BJ)": 1.05, "ωB97M-V": 1.23}]}]}